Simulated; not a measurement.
{"material": "Fm-3m ThN(110) on Aem2 Bi₂TeO₅(100)", "family": "metals on semiconductors and insulators", "design": {"substrate": "Bi2TeO5", "film": "ThN", "fit": 1}, "method": "One abrupt interface between two stoichiometric slabs in vacuum, at 0 K, with the film strained to the substrate. Indices are on the axes of each space group's standard setting. Each crystal was relaxed beforehand in r²SCAN+rVV10 in VASP. The learned potential PET-MAD ranked its faces and endings, and with D3 chose the arrangement, and but for magnetic metals and some other magnets set the film's thinning and inner displacements and each slab's far face, which DFT holds as they are. r²SCAN+rVV10 in our DFT code (PAW, 480 eV, dipole correction) relaxed up to 6 Å on each side of the interface, and the same atoms of each slab alone, for up to three pairs of endings. The values are those of the pair with the highest work of separation less the cost of its two cuts, which is the potential's less what the bare slabs gain in DFT. Band edges are those of the unstrained bulk crystals in HSE06, plus any spin–orbit shift from r²SCAN in VASP, lined up by the atoms' potentials in each slab's middle, and followed to the interface along any field there.", "check_against_measurements": {"summary": "The barriers were compared with published measurements on 249 pairs, whatever face was measured and with a pair's two barriers related by its measured gap, and were 0.45 eV off for electrons and 0.53 for holes (root mean square), with the largest misses on wide gaps. Their differences between two substrates under one metal beat predicting none, though for electrons only narrowly without the gaps of over 5 eV, but those between two metals on one substrate didn't: they were 0.44 eV off against 0.38, though 70% of those measured at 0.2 eV or more had the right sign. The works were compared with those of 62 pairs, mostly from liquid drops on ceramics or glass and then raised by 28% (the median by which the solid metals' calculated surface energies exceed their liquids' measured surface tensions), and were 0.76 J/m² too high on average, most of all on nitrides, SiC and diamond, and their differences were worse than predicting none (1.04 against 0.54 J/m²). The dipole is unchecked. Where two metals' barriers were calculated to differ by 0.65 eV or more, the measured difference was typically a third of that, so a ranking of metals is the calculation's, and may not hold in real contacts. The 25 electron barriers that were calculated at 0.6 eV or less, with 1.5 eV or more for holes, were 0.5 eV too low on average. About a fifth of the library was added after this comparison: most of its magnets, ordered alloys and semimetals, every crystal of over 24 atoms, and those with Pr, Nd or a noble gas. Eleven electron barriers with those metals, seven of them Cr's, were then 0.77 eV off, or 0.43 without Cr on BN, which was 2.2 eV too low. Three more were stopped unfinished.", "properties": {"electron barrier": {"bar": "missed, with an error in a change of substrate of 0.63 eV, against a bar of 0.40 and 1.31 for predicting no change", "least_change_taken_as_resolved": "0.65 eV"}, "hole barrier": {"bar": "missed, with an error in a change of substrate of 0.80 eV, against a bar of 0.40 and 1.71 for predicting no change", "least_change_taken_as_resolved": "0.8 eV"}}, "failed": {"a barrier's change between two metals on one substrate": "an error of 0.44 eV, against a bar of 0.40 and 0.38 for predicting no change", "work of separation": "an error in a change of 1.04 J/m², against a bar of 0.45 and 0.54 for predicting no change"}}, "known_limit": "Against measurements of liquid metals on crystals with a gap, this method's works of separation did worse than predicting no change. They are those of ideal, clean faces, and can be many times the measured ones, above all on diamond, SiC and nitrides. Our DFT code often warns that a k-mesh, which is shifted off Γ, lacks the crystal's symmetry. For 107 bulk crystals with that warning, the HSE06 gaps were within 0.1 eV of VASP's. Its effect on the slabs is untested.", "warnings": ["Only those faces of Bi₂TeO₅ that have small cells were tried, so it may have one of lower energy.", "Nothing tests how far the two crystals would react in time, or whether this interface could be grown. Other faces, endings or oxygen contents can give very different values."], "caution": "Some of these results are doubtful; see the notes after them.", "substrate": {"formula": "Bi2TeO5", "space_group": "Aem2", "lattice_lengths_A": [11.521, 16.439, 5.494], "face": "(100)", "cells_in_the_ending": 1, "outer_planes_before_relaxing": "O₂, BiTe₂ at 0.7 Å, O₂ at 1.6 Å, O₂ at 2.3 Å", "on_the_relaxed_bare_face": "each element's outermost atom lies at a depth of 0.0 Å for O, 0.6 Å for Bi and 0.7 Å for Te", "hse06_gap_eV": 3.09, "r2scan_rvv10_gap_without_spin_orbit_coupling_eV": 2.47, "spin_orbit_coupling_included": true, "bare_ionisation_energy_eV": 6.16, "bare_electron_affinity_eV": 3.07}, "film": {"formula": "ThN", "space_group": "Fm-3m", "lattice_lengths_A": [5.16, 5.16, 5.16], "face": "(110)", "cells_in_the_ending": 1, "outer_planes_before_relaxing": "ThN, ThN at 1.8 Å", "on_the_relaxed_bare_face": "each element's outermost atom lies at a depth of 0.0 Å for Th and 0.3 Å for N", "note": "The lattice lengths are the unstrained crystal's, and the bare levels the strained film's.", "bare_work_function_eV": 2.91}, "fit": "5 cells of ThN(110) on 2 of Bi₂TeO₅(100), with [1-11] along [011], in 90.3 Å² and 198 atoms; the film is strained by +1.0% and −5.0% in the plane and +2.5% along its normal", "values": {"electron_barrier_eV": 0.68, "hole_barrier_eV": 2.41, "work_of_separation_J_per_m2": 3.52, "shortest_distance_across_A": 2.13, "interface_dipole_eV": -0.84}, "standard_errors": {}, "definitions": {"electron_barrier_eV": "The substrate's conduction edge less the Fermi level.", "hole_barrier_eV": "The Fermi level less the substrate's valence edge.", "work_of_separation_J_per_m2": "The energy to part the interface into two relaxed slabs, with the film still strained.", "shortest_distance_across_A": "The shortest distance between an atom of the substrate and one of the film.", "interface_dipole_eV": "How far joining raises the film's levels against the substrate's, from where a common vacuum level puts them."}, "search": ["the learned potential PET-MAD, with D3's dispersion, relaxed 32 placings, and has a work of separation of 3.82 J/m² for this one", "Bi₂TeO₅ ends, before relaxing and in one cell of its face, in O₂, BiTe₂ at 0.7 Å, O₂ at 1.6 Å, O₂ at 2.3 Å", "ThN ends, before relaxing and in one cell of its face, in ThN, ThN at 1.8 Å"], "other_endings": [], "bonding": "shortest distance across 2.13 Å (Th–O, the film's atom first); contacts within 1.17 times their covalent radii and 0.7 Å of both atoms' shortest: Th–O 10.0 per nm² at 2.13–2.35 Å", "structure": {"cell_A": [[-2.747, 8.22, 0.0], [-10.989, 0.0, 0.0], [0.0, 0.0, 50.4]], "symbols": "O O Bi Te Te O O O O O Bi Bi Bi O O O O O O Bi Bi Bi O O O O O Te Te Bi O O O O Bi Te Te O O O O O Bi Bi Bi O O O O O O Bi Bi Bi O O O O O Te Te Bi O O O O Bi Te Te O O O O O Bi Bi Bi O O O O O O Bi Bi Bi O O O O O Te Te Bi O O O O Bi Te Te O O O O O Bi Bi Bi O O O O O O Bi Bi Bi O O O O O Te Te Bi O O Th N Th N Th N Th N Th N Th N Th N Th N Th N Th N Th N Th N Th N Th N Th N Th N Th N Th N Th N Th N Th N Th N Th N Th N Th N Th N Th N Th N Th N Th N Th N Th N Th N Th N Th N", "substrate_atoms": 128, "positions_from_the_learned_potential_A": [[-9.38, 5.81, 7.22], [-3.9, 2.39, 7.22], [-10.75, 4.11, 7.8], [-2.52, 6.9, 7.91], [-2.52, 1.32, 7.92], [-12.4, 5.64, 8.76], [-1.43, 2.6, 8.76], [-8.87, 7.55, 9.44], [-3.37, 0.67, 9.45], [-10.09, 4.1, 9.74], [-2.66, 4.11, 10.78], [-10.76, 6.83, 10.9], [-10.76, 1.39, 10.9], [-9.22, 5.58, 11.96], [-3.72, 2.64, 11.96], [-1.4, 0.0, 12.17], [-4.14, 0.0, 12.17], [-0.98, 2.64, 12.37], [-11.97, 5.58, 12.37], [-2.52, 1.4, 13.43], [-2.52, 6.82, 13.43], [-10.91, 4.11, 13.55], [-1.86, 4.11, 14.57], [-0.62, 0.73, 14.9], [-11.61, 7.49, 14.9], [-4.17, 2.61, 15.58], [-9.67, 5.61, 15.58], [-10.71, 1.31, 16.42], [-10.71, 6.91, 16.42], [-2.59, 4.11, 16.5], [-1.07, 2.39, 17.17], [-12.06, 5.83, 17.17], [-9.31, 5.83, 18.68], [-3.82, 2.39, 18.68], [-10.83, 4.11, 19.35], [-2.47, 6.91, 19.43], [-2.47, 1.31, 19.43], [-12.41, 5.61, 20.27], [-1.42, 2.61, 20.27], [-8.86, 7.49, 20.96], [-3.37, 0.73, 20.96], [-10.1, 4.11, 21.28], [-2.67, 4.11, 22.3], [-10.76, 6.82, 22.42], [-10.76, 1.4, 22.42], [-9.22, 5.58, 23.48], [-3.72, 2.64, 23.48], [-1.4, 0.0, 23.69], [-4.14, 0.0, 23.69], [-1.09, 2.65, 23.81], [-11.92, 5.64, 23.94], [-2.55, 1.41, 24.81], [-2.55, 6.74, 24.94], [-10.94, 4.15, 25.18], [-2.03, 4.48, 25.98], [-11.66, 2.36, 26.96], [-9.79, 0.39, 26.55], [-3.44, 1.97, 27.86], [-10.06, 5.63, 26.69], [-10.37, 1.41, 28.0], [-11.97, 6.51, 29.44], [-2.2, 3.81, 27.96], [-5.34, 7.77, 30.82], [-1.72, 3.01, 30.86], [-3.88, 5.81, 7.22], [-9.39, 2.39, 7.22], [-5.25, 4.11, 7.8], [-8.01, 6.9, 7.91], [-8.02, 1.32, 7.92], [-6.91, 5.64, 8.76], [-6.93, 2.6, 8.76], [-3.37, 7.55, 9.44], [-8.87, 0.67, 9.45], [-4.6, 4.1, 9.74], [-8.16, 4.11, 10.78], [-5.27, 6.83, 10.9], [-5.26, 1.39, 10.9], [-3.72, 5.58, 11.96], [-9.22, 2.64, 11.96], [-6.89, 0.0, 12.17], [-9.64, 0.0, 12.17], [-6.47, 2.64, 12.37], [-6.47, 5.58, 12.37], [-8.01, 1.4, 13.43], [-8.01, 6.82, 13.43], [-5.42, 4.11, 13.55], [-7.36, 4.11, 14.57], [-6.12, 0.73, 14.9], [-6.12, 7.49, 14.9], [-9.67, 2.61, 15.58], [-4.17, 5.61, 15.58], [-5.22, 1.31, 16.42], [-5.22, 6.91, 16.42], [-8.09, 4.11, 16.5], [-6.56, 2.39, 17.17], [-6.56, 5.83, 17.17], [-3.82, 5.83, 18.68], [-9.31, 2.39, 18.68], [-5.34, 4.11, 19.35], [-7.96, 6.91, 19.43], [-7.96, 1.31, 19.43], [-6.92, 5.61, 20.27], [-6.92, 2.61, 20.27], [-3.37, 7.49, 20.96], [-8.86, 0.73, 20.96], [-4.61, 4.11, 21.28], [-8.16, 4.11, 22.3], [-5.26, 6.82, 22.42], [-5.26, 1.4, 22.42], [-3.72, 5.58, 23.48], [-9.22, 2.64, 23.48], [-6.89, 0.0, 23.69], [-9.64, 0.0, 23.69], [-6.54, 2.73, 23.83], [-6.51, 5.59, 23.87], [-8.07, 1.41, 24.89], [-8.07, 6.74, 24.9], [-5.62, 4.06, 25.21], [-7.65, 4.35, 25.96], [-5.89, 1.98, 26.35], [-7.72, 7.85, 27.54], [-9.06, 2.78, 27.99], [-4.07, 5.06, 28.18], [-5.25, 1.4, 28.03], [-5.45, 6.63, 27.44], [-8.51, 4.92, 27.8], [-7.82, 1.59, 30.86], [-6.27, 4.68, 30.59], [-6.07, 6.37, 43.18], [-8.94, 7.32, 42.91], [-9.18, 5.57, 41.39], [-6.73, 4.76, 41.5], [-6.18, 6.4, 39.51], [-8.64, 7.23, 39.52], [-9.2, 5.58, 37.7], [-6.73, 4.76, 37.7], [-6.18, 6.4, 35.82], [-8.63, 7.24, 35.88], [-9.11, 5.62, 33.96], [-6.71, 4.65, 34.16], [-4.45, 5.87, 30.29], [-9.2, 7.38, 32.57], [-11.01, 8.01, 43.18], [-11.13, 0.75, 42.91], [-3.14, 7.22, 41.39], [-11.68, 6.41, 41.5], [-11.12, 8.05, 39.51], [-10.84, 0.65, 39.52], [-3.16, 7.23, 37.7], [-11.67, 6.4, 37.7], [-11.13, 8.02, 35.84], [-10.84, 0.61, 35.84], [-3.22, 7.16, 33.94], [-11.74, 6.4, 34.06], [-11.22, 8.16, 32.02], [-10.94, 0.64, 32.57], [-2.22, 1.43, 43.18], [-5.09, 2.39, 42.91], [-5.33, 0.64, 41.39], [-5.63, 8.05, 41.5], [-2.33, 1.47, 39.51], [-4.79, 2.29, 39.52], [-5.35, 0.65, 37.7], [-5.63, 8.05, 37.7], [-2.34, 1.51, 35.85], [-4.8, 2.31, 35.82], [-5.36, 0.62, 33.89], [-5.61, 8.16, 34.18], [-2.36, 1.3, 32.0], [-4.85, 2.33, 32.5], [-7.17, 3.08, 43.18], [-10.04, 4.03, 42.91], [-10.28, 2.28, 41.39], [-7.83, 1.47, 41.5], [-7.28, 3.12, 39.51], [-9.74, 3.94, 39.52], [-10.3, 2.29, 37.7], [-7.83, 1.47, 37.7], [-7.26, 3.08, 35.85], [-9.75, 3.96, 35.88], [-10.29, 2.29, 34.01], [-7.88, 1.48, 34.04], [-7.17, 3.32, 31.95], [-9.72, 3.98, 32.54], [-12.11, 4.72, 43.18], [-3.99, 5.68, 42.91], [-4.23, 3.93, 41.39], [-1.79, 3.12, 41.5], [-12.22, 4.76, 39.51], [-3.7, 5.58, 39.52], [-4.25, 3.94, 37.7], [-1.78, 3.12, 37.7], [-12.22, 4.77, 35.86], [-3.72, 5.58, 35.89], [-4.24, 3.97, 33.91], [-1.75, 3.15, 34.01], [-12.04, 4.67, 32.04], [-3.28, 5.43, 32.36]], "relaxed_positions_A": [[-9.38, 5.81, 7.22], [-3.9, 2.39, 7.22], [-10.75, 4.11, 7.8], [-2.52, 6.9, 7.91], [-2.52, 1.32, 7.92], [-12.4, 5.64, 8.76], [-1.43, 2.6, 8.76], [-8.87, 7.55, 9.44], [-3.37, 0.67, 9.45], [-10.09, 4.1, 9.74], [-2.66, 4.11, 10.78], [-10.76, 6.83, 10.9], [-10.76, 1.39, 10.9], [-9.22, 5.58, 11.96], [-3.72, 2.64, 11.96], [-1.4, 0.0, 12.17], [-4.14, 0.0, 12.17], [-0.98, 2.64, 12.37], [-11.97, 5.58, 12.37], [-2.52, 1.4, 13.43], [-2.52, 6.82, 13.43], [-10.91, 4.11, 13.55], [-1.86, 4.11, 14.57], [-0.62, 0.73, 14.9], [-11.61, 7.49, 14.9], [-4.17, 2.61, 15.58], [-9.67, 5.61, 15.58], [-10.71, 1.31, 16.42], [-10.71, 6.91, 16.42], [-2.59, 4.11, 16.5], [-1.07, 2.39, 17.17], [-12.06, 5.83, 17.17], [-9.31, 5.83, 18.68], [-3.82, 2.39, 18.68], [-10.83, 4.11, 19.35], [-2.47, 6.91, 19.43], [-2.47, 1.31, 19.43], [-12.41, 5.61, 20.27], [-1.42, 2.61, 20.27], [-8.86, 7.49, 20.96], [-3.37, 0.73, 20.96], [-10.1, 4.11, 21.28], [-2.67, 4.11, 22.3], [-10.76, 6.82, 22.42], [-10.76, 1.4, 22.42], [-9.22, 5.58, 23.48], [-3.72, 2.64, 23.48], [-1.4, 0.0, 23.69], [-4.14, 0.0, 23.69], [-1.1, 2.65, 23.81], [-11.91, 5.65, 23.95], [-2.55, 1.42, 24.84], [-2.52, 6.76, 24.95], [-10.97, 4.14, 25.21], [-1.99, 4.54, 26.06], [-11.71, 2.27, 26.83], [-9.77, 0.35, 26.51], [-3.46, 2.02, 27.77], [-9.8, 5.62, 26.57], [-10.49, 1.32, 27.9], [-11.92, 6.52, 29.46], [-2.19, 3.87, 28.04], [-5.18, 7.82, 30.89], [-1.7, 3.1, 30.92], [-3.88, 5.81, 7.22], [-9.39, 2.39, 7.22], [-5.25, 4.11, 7.8], [-8.01, 6.9, 7.91], [-8.02, 1.32, 7.92], [-6.91, 5.64, 8.76], [-6.93, 2.6, 8.76], [-3.37, 7.55, 9.44], [-8.87, 0.67, 9.45], [-4.6, 4.1, 9.74], [-8.16, 4.11, 10.78], [-5.27, 6.83, 10.9], [-5.26, 1.39, 10.9], [-3.72, 5.58, 11.96], [-9.22, 2.64, 11.96], [-6.89, 0.0, 12.17], [-9.64, 0.0, 12.17], [-6.47, 2.64, 12.37], [-6.47, 5.58, 12.37], [-8.01, 1.4, 13.43], [-8.01, 6.82, 13.43], [-5.42, 4.11, 13.55], [-7.36, 4.11, 14.57], [-6.12, 0.73, 14.9], [-6.12, 7.49, 14.9], [-9.67, 2.61, 15.58], [-4.17, 5.61, 15.58], [-5.22, 1.31, 16.42], [-5.22, 6.91, 16.42], [-8.09, 4.11, 16.5], [-6.56, 2.39, 17.17], [-6.56, 5.83, 17.17], [-3.82, 5.83, 18.68], [-9.31, 2.39, 18.68], [-5.34, 4.11, 19.35], [-7.96, 6.91, 19.43], [-7.96, 1.31, 19.43], [-6.92, 5.61, 20.27], [-6.92, 2.61, 20.27], [-3.37, 7.49, 20.96], [-8.86, 0.73, 20.96], [-4.61, 4.11, 21.28], [-8.16, 4.11, 22.3], [-5.26, 6.82, 22.42], [-5.26, 1.4, 22.42], [-3.72, 5.58, 23.48], [-9.22, 2.64, 23.48], [-6.89, 0.0, 23.69], [-9.64, 0.0, 23.69], [-6.53, 2.73, 23.76], [-6.5, 5.57, 23.89], [-8.04, 1.48, 24.92], [-8.11, 6.78, 24.89], [-5.59, 4.06, 25.15], [-7.57, 4.0, 25.98], [-5.7, 1.68, 26.13], [-7.41, 7.72, 27.44], [-9.2, 2.69, 27.99], [-4.04, 4.98, 28.25], [-5.15, 1.26, 27.86], [-5.44, 6.55, 27.51], [-8.4, 4.73, 27.77], [-7.81, 1.76, 31.0], [-6.06, 4.74, 30.89], [-6.06, 6.44, 43.4], [-8.93, 7.4, 43.13], [-9.17, 5.65, 41.6], [-6.72, 4.84, 41.72], [-6.17, 6.48, 39.73], [-8.63, 7.3, 39.74], [-9.19, 5.66, 37.92], [-6.72, 4.84, 37.92], [-6.16, 6.47, 36.02], [-8.6, 7.34, 36.05], [-9.17, 5.73, 34.18], [-6.73, 4.71, 34.35], [-4.33, 5.92, 30.39], [-9.28, 7.46, 32.74], [-11.0, 8.09, 43.4], [-11.13, 0.82, 43.13], [-3.13, 7.29, 41.6], [-11.67, 6.48, 41.72], [-11.12, 8.12, 39.73], [-10.83, 0.73, 39.74], [-3.15, 7.3, 37.92], [-11.66, 6.48, 37.92], [-11.13, 8.12, 36.05], [-10.84, 0.63, 36.0], [-3.18, 7.23, 34.1], [-11.75, 6.45, 34.24], [-11.24, 8.27, 32.07], [-10.88, 0.71, 32.73], [-2.21, 1.51, 43.4], [-5.08, 2.47, 43.13], [-5.33, 0.72, 41.6], [-5.62, 8.13, 41.72], [-2.32, 1.55, 39.73], [-4.79, 2.37, 39.74], [-5.34, 0.73, 37.92], [-5.62, 8.12, 37.92], [-2.31, 1.59, 36.04], [-4.78, 2.38, 35.93], [-5.37, 0.7, 34.05], [-5.58, 8.23, 34.4], [-2.34, 1.36, 32.11], [-4.55, 2.29, 32.67], [-7.16, 3.16, 43.4], [-10.03, 4.11, 43.13], [-10.27, 2.36, 41.6], [-7.82, 1.55, 41.72], [-7.27, 3.19, 39.73], [-9.73, 4.01, 39.74], [-10.29, 2.37, 37.92], [-7.82, 1.55, 37.92], [-7.25, 3.15, 36.03], [-9.73, 4.06, 36.03], [-10.28, 2.36, 34.21], [-7.85, 1.61, 34.1], [-7.3, 3.49, 32.13], [-9.64, 4.04, 32.71], [-12.1, 4.8, 43.4], [-3.98, 5.75, 43.13], [-4.23, 4.0, 41.6], [-1.78, 3.19, 41.72], [-12.21, 4.84, 39.73], [-3.69, 5.66, 39.74], [-4.25, 4.01, 37.92], [-1.77, 3.19, 37.92], [-12.19, 4.83, 36.05], [-3.7, 5.64, 36.02], [-4.21, 4.03, 34.02], [-1.73, 3.23, 34.07], [-11.99, 4.73, 32.13], [-3.2, 5.51, 32.46]], "largest_force_eV_per_A": 0.209}, "notes_on_the_results": {"warnings": ["The joined cell has rearranged, moving an atom of O in Bi₂TeO₅ by 3.8 Å and an atom of Th in ThN by 2.7 Å, and another search could end elsewhere.", "The crystals have begun to react or mix, and the values include that. These atoms have lost at least half of their shortest bonds to their own crystal, and are bonded to the other: 1 Te of Bi₂TeO₅ (from O to Th), 4 O of Bi₂TeO₅ (from Te to Th) and 1 Th of ThN (from N to O).", "Relaxation hadn't settled in the joined cell (0.21 eV/Å)."]}, "run_times": ["structure search with the learned potential PET-MAD and D3 (198 atoms): 547 s on 16 vCPUs (AMD EPYC).", "r²SCAN+rVV10 potentials and edges of a bulk crystal in our DFT code (32 atoms): 11 s on 16 vCPUs (AMD EPYC).", "HSE06 band edges of a bulk crystal in our DFT code (32 atoms): 25 s on 60 vCPUs (AMD EPYC).", "r²SCAN+rVV10 relaxation of a slab in our DFT code, 4 runs (70 to 198 atoms): 290 to 5,763 s each on 16 vCPUs (Intel Xeon).", "r²SCAN+rVV10 single point of a slab in our DFT code (198 atoms): 1,761 s on 60 vCPUs (Intel Xeon).", "r²SCAN+rVV10 relaxation of a slab in our DFT code (128 atoms): 139 s on 16 vCPUs (AMD EPYC).", "r²SCAN+rVV10 single point of a slab in our DFT code (128 atoms): 190 s on 16 vCPUs (AMD EPYC).", "r²SCAN+rVV10 single point of a slab in our DFT code (70 atoms): 246 s on 16 vCPUs (Intel Xeon)."]}